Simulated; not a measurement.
{"material": "P-6m2 WC(11-20) on I4/mcm Ba₃SiO₅(110)", "family": "metals on semiconductors and insulators", "design": {"substrate": "Ba3SiO5", "film": "WC", "fit": 1}, "method": "One abrupt interface between two stoichiometric slabs in vacuum, at 0 K, with the film strained to the substrate. Indices are on the axes of each space group's standard setting. Each crystal was relaxed beforehand in r²SCAN+rVV10 in VASP. The learned potential PET-MAD ranked its faces and endings, and with D3 chose the arrangement, and but for magnetic metals and some other magnets set the film's thinning and inner displacements and each slab's far face, which DFT holds as they are. r²SCAN+rVV10 in our DFT code (PAW, 480 eV, dipole correction) relaxed up to 6 Å on each side of the interface, and the same atoms of each slab alone, for up to three pairs of endings. The values are those of the pair with the highest work of separation less the cost of its two cuts, which is the potential's less what the bare slabs gain in DFT. Band edges are those of the unstrained bulk crystals in HSE06, plus any spin–orbit shift from r²SCAN in VASP, lined up by the atoms' potentials in each slab's middle, and followed to the interface along any field there.", "check_against_measurements": {"summary": "The barriers were compared with published measurements on 249 pairs, whatever face was measured and with a pair's two barriers related by its measured gap, and were 0.45 eV off for electrons and 0.53 for holes (root mean square), with the largest misses on wide gaps. Their differences between two substrates under one metal beat predicting none, though for electrons only narrowly without the gaps of over 5 eV, but those between two metals on one substrate didn't: they were 0.44 eV off against 0.38, though 70% of those measured at 0.2 eV or more had the right sign. The works were compared with those of 62 pairs, mostly from liquid drops on ceramics or glass and then raised by 28% (the median by which the solid metals' calculated surface energies exceed their liquids' measured surface tensions), and were 0.76 J/m² too high on average, most of all on nitrides, SiC and diamond, and their differences were worse than predicting none (1.04 against 0.54 J/m²). The dipole is unchecked. Where two metals' barriers were calculated to differ by 0.65 eV or more, the measured difference was typically a third of that, so a ranking of metals is the calculation's, and may not hold in real contacts. The 25 electron barriers that were calculated at 0.6 eV or less, with 1.5 eV or more for holes, were 0.5 eV too low on average. About a fifth of the library was added after this comparison: most of its magnets, ordered alloys and semimetals, every crystal of over 24 atoms, and those with Pr, Nd or a noble gas. Eleven electron barriers with those metals, seven of them Cr's, were then 0.77 eV off, or 0.43 without Cr on BN, which was 2.2 eV too low. Three more were stopped unfinished.", "properties": {"electron barrier": {"bar": "missed, with an error in a change of substrate of 0.63 eV, against a bar of 0.40 and 1.31 for predicting no change", "least_change_taken_as_resolved": "0.65 eV"}, "hole barrier": {"bar": "missed, with an error in a change of substrate of 0.80 eV, against a bar of 0.40 and 1.71 for predicting no change", "least_change_taken_as_resolved": "0.8 eV"}}, "failed": {"a barrier's change between two metals on one substrate": "an error of 0.44 eV, against a bar of 0.40 and 0.38 for predicting no change", "work of separation": "an error in a change of 1.04 J/m², against a bar of 0.45 and 0.54 for predicting no change"}}, "known_limit": "Against measurements of liquid metals on crystals with a gap, this method's works of separation did worse than predicting no change. They are those of ideal, clean faces, and can be many times the measured ones, above all on diamond, SiC and nitrides. Our DFT code often warns that a k-mesh, which is shifted off Γ, lacks the crystal's symmetry. For 107 bulk crystals with that warning, the HSE06 gaps were within 0.1 eV of VASP's. Its effect on the slabs is untested.", "warnings": ["Nothing tests how far the two crystals would react in time, or whether this interface could be grown. Other faces, endings or oxygen contents can give very different values."], "substrate": {"formula": "Ba3SiO5", "space_group": "I4/mcm", "lattice_lengths_A": [7.252, 7.252, 11.241], "face": "(110)", "cells_in_the_ending": 1, "outer_planes_before_relaxing": "Ba₂O₂, Ba at 0.7 Å, O₂ at 1.3 Å, Ba₂Si₂O₄ at 2.6 Å", "on_the_relaxed_bare_face": "each element's outermost atom lies at a depth of 0.0 Å for O, 0.1 Å for Ba and 2.5 Å for Si", "hse06_gap_eV": 4.94, "r2scan_rvv10_gap_without_spin_orbit_coupling_eV": 3.93, "spin_orbit_coupling_included": true, "bare_ionisation_energy_eV": 4.61, "bare_electron_affinity_eV": -0.33}, "film": {"formula": "WC", "space_group": "P-6m2", "lattice_lengths_A": [2.905, 2.905, 2.833], "face": "(11-20)", "cells_in_the_ending": 1, "outer_planes_before_relaxing": "WC, WC at 1.5 Å, WC at 2.9 Å", "on_the_relaxed_bare_face": "each element's outermost atom lies at a depth of 0.0 Å for W and 0.1 Å for C", "note": "The lattice lengths are the unstrained crystal's, and the bare levels the strained film's.", "bare_work_function_eV": 4.83}, "fit": "4 cells of WC(11-20) on 1 of Ba₃SiO₅(110), with [1-10-2] along [1-11], in 57.6 Å² and 136 atoms; the film is strained by +1.9% and −0.8% in the plane and −0.2% along its normal", "values": {"electron_barrier_eV": 1.98, "hole_barrier_eV": 2.96, "work_of_separation_J_per_m2": 1.89, "shortest_distance_across_A": 1.88, "interface_dipole_eV": 3.18}, "standard_errors": {}, "definitions": {"electron_barrier_eV": "The substrate's conduction edge less the Fermi level.", "hole_barrier_eV": "The Fermi level less the substrate's valence edge.", "work_of_separation_J_per_m2": "The energy to part the interface into two relaxed slabs, with the film still strained.", "shortest_distance_across_A": "The shortest distance between an atom of the substrate and one of the film.", "interface_dipole_eV": "How far joining raises the film's levels against the substrate's, from where a common vacuum level puts them."}, "search": ["the learned potential PET-MAD, with D3's dispersion, relaxed 32 placings of 3 pairs of endings, and has a work of separation of 2.03 J/m² for this one", "Ba₃SiO₅ ends, before relaxing and in one cell of its face, in Ba₂O₂, Ba at 0.7 Å, O₂ at 1.3 Å, Ba₂Si₂O₄ at 2.6 Å", "WC ends, before relaxing and in one cell of its face, in WC, WC at 1.5 Å, WC at 2.9 Å"], "other_endings": ["in the same DFT with Ba₃SiO₅ ending in Ba, O₂ at 0.6 Å, Ba₂Si₂O₄ at 1.9 Å, which ranks 0.36 J/m² behind: electron barrier 1.83 eV, hole barrier 3.11 eV, dipole +3.54 eV and work of separation 1.55 J/m², with a bare ionisation energy of 4.41 eV for Ba₃SiO₅ and W–O nearest across (its joined cell's furthest atom, of O, moved 1.29 Å; less sure, for a rearranged joined cell)", "in the same DFT with Ba₃SiO₅ ending in BaO, Ba at 0.7 Å, O₂ at 1.3 Å, Ba₂Si₂O₄ at 2.6 Å (the cut goes through a plane of Ba₂O₂, and leaves it partly filled, with BaO), which ranks 0.42 J/m² behind: electron barrier 2.51 eV, hole barrier 2.43 eV, dipole +3.04 eV and work of separation 1.44 J/m², with a bare ionisation energy of 4.22 eV for Ba₃SiO₅ and W–O nearest across (its joined cell's furthest atom, of O, moved 1.56 Å; less sure, for a rearranged joined cell)"], "bonding": "shortest distance across 1.88 Å (W–O, the film's atom first); contacts within 1.17 times their covalent radii and 0.7 Å of both atoms' shortest: W–O 3.5 per nm² at 1.88–1.96 Å, C–Ba 10.4 per nm² at 2.89–3.33 Å, W–Ba 6.9 per nm² at 2.96–3.63 Å", "structure": {"cell_A": [[7.608, 0.0, 0.0], [-0.696, 7.576, 0.0], [0.0, 0.0, 46.08]], "symbols": "Ba O O Ba Ba Si Si O O O O O O Ba Ba Ba O O Ba O O Ba Ba Si Si O O O O O O Ba Ba Ba O O Ba O O Ba Ba Si Si O O O O O O Ba Ba Ba O O Ba O O Ba Ba Si Si O O O O O O Ba Ba Ba O O W C W C W C W C W C W C W C W C W C W C W C W C W C W C W C W C W C W C W C W C W C W C W C W C W C W C W C W C W C W C W C W C", "substrate_atoms": 72, "positions_from_the_learned_potential_A": [[1.72, 1.9, 7.1], [3.86, 6.89, 7.52], [6.52, 4.48, 7.52], [6.36, 6.98, 8.65], [4.0, 4.39, 8.66], [-0.29, 3.73, 8.69], [3.74, 0.05, 8.69], [3.8, 1.72, 8.65], [7.26, 2.07, 8.64], [1.39, 7.42, 8.64], [1.37, 3.94, 8.66], [6.67, 4.32, 10.1], [3.69, 7.04, 10.09], [1.73, 1.89, 10.66], [1.38, 5.68, 11.28], [5.53, 1.9, 11.28], [3.5, 3.84, 11.24], [6.87, 7.53, 11.24], [5.18, 5.68, 11.99], [0.38, 3.13, 12.58], [3.08, 0.66, 12.58], [2.98, 3.27, 13.9], [0.47, 0.52, 13.9], [3.8, 0.0, 13.9], [7.26, 3.79, 13.9], [-0.19, 5.42, 13.9], [2.95, 5.94, 13.9], [5.65, 3.48, 13.9], [5.42, 0.31, 13.9], [3.08, 0.66, 15.21], [0.38, 3.13, 15.21], [5.18, 5.68, 15.76], [5.53, 1.89, 16.46], [1.38, 5.68, 16.46], [0.0, 0.0, 16.46], [3.46, 3.79, 16.46], [1.73, 1.89, 17.16], [3.83, 6.91, 17.71], [6.53, 4.45, 17.71], [6.44, 7.06, 19.02], [3.93, 4.3, 19.02], [7.26, 3.79, 19.02], [3.8, 0.0, 19.02], [3.96, 1.63, 19.02], [7.1, 2.15, 19.02], [1.5, 7.27, 19.02], [1.26, 4.1, 19.02], [6.53, 4.45, 20.34], [3.83, 6.91, 20.34], [1.73, 1.89, 20.89], [1.38, 5.65, 21.57], [5.49, 1.88, 21.53], [3.45, 3.72, 21.71], [-0.0, 0.06, 21.65], [5.15, 5.65, 22.29], [0.31, 3.22, 22.87], [3.12, 0.54, 22.78], [2.96, 3.14, 24.35], [0.41, 0.56, 24.05], [3.12, 7.51, 24.14], [-0.33, 3.93, 24.19], [-0.3, 5.57, 24.12], [2.98, 5.87, 24.26], [5.69, 3.53, 24.4], [5.42, 0.24, 24.18], [2.99, 0.62, 25.37], [0.53, 3.4, 25.47], [5.0, 5.56, 26.1], [6.41, 2.18, 26.88], [1.5, 6.22, 26.74], [6.64, 7.23, 27.13], [3.25, 3.62, 27.18], [4.4, 4.78, 38.98], [2.38, 4.64, 38.95], [2.75, 2.97, 37.69], [4.03, 6.45, 37.66], [4.48, 4.87, 36.2], [2.29, 4.55, 36.19], [2.75, 2.96, 34.76], [4.01, 6.44, 34.75], [4.47, 4.86, 33.29], [2.28, 4.55, 33.3], [2.75, 2.97, 31.85], [4.01, 6.44, 31.84], [4.49, 4.88, 30.36], [2.33, 4.54, 30.38], [2.74, 2.97, 28.85], [4.12, 6.5, 29.03], [6.48, 2.89, 38.98], [4.45, 2.75, 38.95], [4.83, 1.08, 37.69], [6.1, 4.56, 37.66], [6.56, 2.97, 36.2], [4.36, 2.65, 36.19], [4.82, 1.07, 34.76], [6.09, 4.54, 34.75], [6.55, 2.96, 33.29], [4.36, 2.65, 33.3], [4.82, 1.08, 31.85], [6.09, 4.54, 31.85], [6.54, 2.95, 30.36], [4.36, 2.69, 30.38], [4.71, 0.95, 29.14], [6.14, 4.64, 29.03], [2.33, 6.68, 38.98], [0.3, 6.54, 38.95], [0.68, 4.87, 37.69], [2.65, 0.77, 37.66], [2.41, 6.76, 36.2], [0.21, 6.44, 36.19], [0.67, 4.86, 34.76], [2.63, 0.76, 34.75], [2.4, 6.75, 33.29], [0.21, 6.43, 33.3], [0.68, 4.86, 31.86], [2.63, 0.76, 31.85], [2.39, 6.75, 30.34], [0.2, 6.47, 30.4], [0.56, 4.74, 29.17], [2.69, 0.86, 29.05], [0.95, 0.99, 38.98], [6.53, 0.85, 38.95], [6.21, 6.76, 37.69], [0.57, 2.67, 37.66], [1.03, 1.08, 36.2], [6.44, 0.76, 36.19], [6.2, 6.75, 34.76], [0.56, 2.65, 34.75], [1.02, 1.07, 33.29], [6.43, 0.76, 33.3], [6.21, 6.76, 31.87], [0.56, 2.65, 31.85], [1.04, 1.09, 30.36], [6.46, 0.75, 30.4], [6.2, 6.74, 28.95], [0.66, 2.72, 29.07]], "relaxed_positions_A": [[1.72, 1.9, 7.1], [3.86, 6.89, 7.52], [6.52, 4.48, 7.52], [6.36, 6.98, 8.65], [4.0, 4.39, 8.66], [-0.29, 3.73, 8.69], [3.74, 0.05, 8.69], [3.8, 1.72, 8.65], [7.26, 2.07, 8.64], [1.39, 7.42, 8.64], [1.37, 3.94, 8.66], [6.67, 4.32, 10.1], [3.69, 7.04, 10.09], [1.73, 1.89, 10.66], [1.38, 5.68, 11.28], [5.53, 1.9, 11.28], [3.5, 3.84, 11.24], [6.87, 7.53, 11.24], [5.18, 5.68, 11.99], [0.38, 3.13, 12.58], [3.08, 0.66, 12.58], [2.98, 3.27, 13.9], [0.47, 0.52, 13.9], [3.8, 0.0, 13.9], [7.26, 3.79, 13.9], [-0.19, 5.42, 13.9], [2.95, 5.94, 13.9], [5.65, 3.48, 13.9], [5.42, 0.31, 13.9], [3.08, 0.66, 15.21], [0.38, 3.13, 15.21], [5.18, 5.68, 15.76], [5.53, 1.89, 16.46], [1.38, 5.68, 16.46], [0.0, 0.0, 16.46], [3.46, 3.79, 16.46], [1.73, 1.89, 17.16], [3.83, 6.91, 17.71], [6.53, 4.45, 17.71], [6.44, 7.06, 19.02], [3.93, 4.3, 19.02], [7.26, 3.79, 19.02], [3.8, 0.0, 19.02], [3.96, 1.63, 19.02], [7.1, 2.15, 19.02], [1.5, 7.27, 19.02], [1.26, 4.1, 19.02], [6.53, 4.45, 20.34], [3.83, 6.91, 20.34], [1.73, 1.89, 20.89], [1.38, 5.64, 21.6], [5.48, 1.89, 21.59], [3.44, 3.74, 21.65], [-0.01, 0.05, 21.61], [5.14, 5.65, 22.3], [0.33, 3.16, 22.84], [3.09, 0.53, 22.76], [2.95, 3.16, 24.4], [0.42, 0.54, 24.07], [3.12, 7.53, 24.11], [-0.34, 3.91, 24.14], [-0.27, 5.54, 24.02], [3.0, 5.89, 24.25], [5.67, 3.54, 24.31], [5.42, 0.27, 24.11], [3.0, 0.65, 25.34], [0.48, 3.37, 25.44], [5.04, 5.53, 26.1], [6.41, 2.19, 26.9], [1.58, 6.35, 26.83], [6.64, 7.24, 27.08], [3.3, 3.65, 27.13], [4.4, 4.77, 38.94], [2.38, 4.63, 38.91], [2.75, 2.96, 37.66], [4.03, 6.44, 37.63], [4.48, 4.86, 36.16], [2.29, 4.54, 36.16], [2.75, 2.96, 34.72], [4.01, 6.43, 34.72], [4.48, 4.86, 33.27], [2.29, 4.54, 33.28], [2.76, 2.96, 31.83], [4.01, 6.44, 31.82], [4.49, 4.87, 30.34], [2.34, 4.52, 30.36], [2.78, 2.99, 28.81], [4.11, 6.5, 29.0], [6.48, 2.88, 38.94], [4.45, 2.74, 38.91], [4.83, 1.07, 37.66], [6.1, 4.55, 37.63], [6.56, 2.97, 36.16], [4.36, 2.64, 36.16], [4.82, 1.06, 34.72], [6.09, 4.54, 34.72], [6.55, 2.95, 33.27], [4.37, 2.65, 33.28], [4.82, 1.07, 31.84], [6.09, 4.54, 31.82], [6.54, 2.95, 30.36], [4.34, 2.69, 30.36], [4.72, 0.98, 29.09], [6.15, 4.62, 29.01], [2.33, 6.67, 38.94], [0.3, 6.53, 38.91], [0.68, 4.86, 37.66], [2.65, 0.76, 37.63], [2.41, 6.75, 36.16], [0.21, 6.43, 36.16], [0.67, 4.85, 34.72], [2.63, 0.75, 34.72], [2.4, 6.74, 33.27], [0.22, 6.44, 33.28], [0.68, 4.85, 31.84], [2.64, 0.75, 31.82], [2.39, 6.73, 30.35], [0.2, 6.46, 30.38], [0.6, 4.74, 29.11], [2.7, 0.87, 29.03], [0.95, 0.99, 38.94], [6.53, 0.85, 38.91], [6.21, 6.75, 37.66], [0.57, 2.66, 37.63], [1.03, 1.07, 36.16], [6.44, 0.75, 36.16], [6.2, 6.74, 34.72], [0.56, 2.64, 34.72], [1.02, 1.07, 33.27], [6.45, 0.75, 33.28], [6.21, 6.75, 31.84], [0.56, 2.65, 31.82], [1.04, 1.08, 30.34], [6.47, 0.74, 30.37], [6.22, 6.73, 28.92], [0.68, 2.71, 29.04]], "largest_force_eV_per_A": 0.04}, "run_times": ["structure search with the learned potential PET-MAD and D3 (136 atoms): 358 s on 16 vCPUs (AMD EPYC).", "r²SCAN+rVV10 potentials and edges of a bulk crystal in our DFT code (18 atoms): 9 s on 16 vCPUs (AMD EPYC).", "HSE06 band edges of a bulk crystal in our DFT code (18 atoms): 22 s on 16 vCPUs (Intel Xeon).", "r²SCAN+rVV10 relaxation of a slab in our DFT code, 7 runs (64 to 136 atoms): 52 to 375 s each on 16 vCPUs (AMD EPYC, Intel Xeon).", "r²SCAN+rVV10 single point of a slab in our DFT code, 7 runs (64 to 136 atoms): 46 to 274 s each on 16 vCPUs (AMD EPYC, Intel Xeon)."]}